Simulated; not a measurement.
{"property": "how strain changes a point defect's energies", "host": "wurtzite GaN", "formula": "GaN", "defect": "Li on a site of Ga paired with Mn on a site of Ga", "symbol": "Li_Ga–Mn_Ga", "method": "Plane-wave PAW DFT, in a supercell of 300 sites with one k-point at Γ, Gaussian smearing of 0.01 eV and no symmetry, at 0 K and without vibrations, dispersion or spin–orbit coupling. Each charge starts from its own lowest site, structure and spin, which a search of many sites, rebonded shapes and random moves had found in r²SCAN and HSE06, without strain and with an older build. HSE06 relaxed the atoms to 0.005 eV/Å without strain, and to 0.01 at each strain of the series. DD-r²SCAN and r²SCAN each moved the atoms again, without strain. Each method has its own lattice and elastic constants, and its cutoff's middle is 510 eV in HSE06, 570 eV in DD-r²SCAN and 570 eV in r²SCAN. DD-r²SCAN is a dielectric-dependent global hybrid on r²SCAN, whose 18.4% of exact exchange is the inverse of r²SCAN's optical permittivity. G₀W₀ gives only the slope of the host's gap, on r²SCAN's orbitals and lattice and among 6×6×2 k-points, and warned that its gap or screening isn't converged. Each relaxed cell was searched for lower electronic states, with an open shell's net spin held. A strained one starts from the unstrained structure and magnetic order, so another form may come lower under strain. Dipoles come from the stress less the perfect supercell's, averaged over the defect's own symmetry. Charged formation energies have Kumagai and Oba's correction, with r²SCAN's static permittivity and its slope in the strain. Their dipoles take the band edge's own slope, in place of the program's estimated offset.", "known_error": "Against measurements, and as a share of their mean size, HSE06 missed the volumes of 12 dopants in Si, Ge, GaAs and diamond by 20% on average, the pressure shifts of 16 levels in Si, Ge, GaAs and InP by 19%, and the traceless dipoles of 6 defects in Si and diamond by 26%, with every clear sign right. Most of those levels' shifts are largely the band's own. No other host was checked, and so no oxide or nitride.", "definitions": "Strain and stress are positive in tension. The conventional cell's a lies along x and its b in the plane of x and y, and tensors are listed as xx, yy, zz, yz, xz and xy. The elastic dipole is minus the formation energy's slope in the strain, with the atoms' chemical potentials fixed. The relaxation volume is that energy's slope in the pressure, where 1 Å³ is 6.24 meV/GPa. It's the crystal's change of volume at a fixed number of sites. An atom's listed neighbours are only its nearest, and may leave out bonds that are over about a tenth longer. A charged defect's values depend on where its electrons go, and have the Fermi level tied to the valence band's top unless they name the conduction band. Where a strain splits either edge, dipoles and slopes take its mean, while the series takes the highest valence state and the lowest conduction one. Under biaxial strain the crystal is a film on the named plane with a free face, and under uniaxial stress a bar along the named direction with free sides, both by linear elasticity. Slopes are for the printed orientation under each equivalent plane or direction. The series takes at each sign the one that lowers the energy most, as if the defect could turn. Each charge is oriented and turned by itself, so the difference of two charges' printed slopes needn't be a level's. The values hold only for the printed form and its copies under the host's symmetry. Any form on an unlike site or along an unlike bond (basal instead of along c, or the reverse) wasn't strained, though it can lie close in energy and have slopes of the other sign.", "notes": ["By the search it can also take the charge -3 and +1, at which it wasn't strained."], "host_crystal": {"space_group": "P6_3mc", "a_b_c_Å": {"HSE06": [3.185, 3.185, 5.178], "DD-r²SCAN": [3.171, 3.171, 5.157], "r²SCAN": [3.184, 3.184, 5.184]}, "volume_per_atom_Å3": {"HSE06": 11.37, "DD-r²SCAN": 11.23, "r²SCAN": 11.38}, "bulk_modulus_GPa": {"HSE06": 199, "DD-r²SCAN": 209, "r²SCAN": 196}, "elastic_constants_in_HSE06_GPa": {"C11": 368, "C12": 134, "C13": 96, "C33": 402, "C44": 101, "C66": 117}, "band_gap_eV": {"HSE06": 3.22, "DD-r²SCAN": 3.81, "r²SCAN": 2.37}, "gap_under_pressure_meV_per_GPa": {"HSE06": 38.6, "DD-r²SCAN": 37.6, "r²SCAN": 35.7, "G₀W₀": 46.2}, "dipole_to_add_per_unit_charge_for_the_conduction_band_in_HSE06_eV": [5.9, 5.9, 11.2, 0.0, 0.0, 0.0]}, "states": [{"charge": 0, "net_spin_μB": 2, "structure_in_HSE06": {"point_group_within_0.04_Å": "m", "in_words": "One Li has 3 N at 1.98 to 2.00 Å and 1 N at 2.28 Å, and lies on a site of Ga, which in the perfect crystal has 4 neighbours at a mean 1.95 Å. One Mn has 4 N at 1.70 to 1.84 Å, and lies on a site of Ga, which in the perfect crystal has 4 neighbours at a mean 1.95 Å. The largest moments, in μB, are 2.05 on Mn.", "nearest_atoms_Å": ["Li 0.00 -0.98 1.30", "Mn 0.00 0.98 -1.30", "N 0.00 1.12 0.40", "N 0.00 -0.75 -1.90", "N 1.50 1.85 -1.92", "N -1.50 1.85 -1.92", "N 1.66 -1.82 0.63", "N -1.66 -1.82 0.63", "N 0.00 -0.86 3.30"]}, "Bader_charges_and_volumes_in_HSE06": "Li +0.87 e and 3.0 Å³; Mn +1.69 e and 8.2 Å³; the perfect host's Ga +1.69 e and 9.1 Å³; the perfect host's N -1.69 e and 13.7 Å³", "elastic_dipole_eV": {"HSE06": [-1.2, -0.4, -2.3, -1.2, 0.0, 0.0], "DD-r²SCAN": [-1.0, -0.2, -2.3, -1.1, 0.0, 0.0], "r²SCAN": [-1.1, -0.5, -2.2, -1.0, 0.0, 0.0]}, "relaxation_volume_Å3": {"HSE06": -1.0, "DD-r²SCAN": -0.9, "r²SCAN": -1.0}, "slopes_of_the_formation_energy": {"meV_per_%_of_biaxial_strain": {"(0 0 1)": {"HSE06": 4, "DD-r²SCAN": 1, "r²SCAN": 6}}, "meV_per_%_of_strain_under_uniaxial_stress": {"[1 0 0]": {"HSE06": 7, "DD-r²SCAN": 5, "r²SCAN": 6}, "[1 1 0], [0 1 0]": {"HSE06": -1, "DD-r²SCAN": -2, "r²SCAN": 0}}}}, {"charge": -1, "net_spin_μB": 3, "structure_in_HSE06": {"point_group_within_0.04_Å": "m", "in_words": "One Li has 3 N at 1.99 to 2.02 Å and 1 N at 2.25 Å, and lies on a site of Ga, which in the perfect crystal has 4 neighbours at a mean 1.95 Å. One Mn has 4 N at 1.75 to 1.97 Å, and lies on a site of Ga, which in the perfect crystal has 4 neighbours at a mean 1.95 Å. The largest moments, in μB, are 2.95 on Mn and -0.13 on N.", "nearest_atoms_Å": ["Mn -0.82 -0.47 -1.28", "Li 0.82 0.47 1.28", "N -0.99 -0.57 0.46", "N 0.71 0.41 -1.92", "N -2.43 0.46 -1.93", "N -0.81 -2.33 -1.93", "N 0.75 2.36 0.62", "N 2.41 -0.53 0.62", "N 0.75 0.43 3.30"]}, "Bader_charges_and_volumes_in_HSE06": "Li +0.87 e and 3.0 Å³; Mn +1.64 e and 9.0 Å³", "elastic_dipole_eV": {"HSE06": [0.6, 2.7, -0.9, 0.3, 0.4, -1.8], "DD-r²SCAN": [0.8, 3.0, -0.8, 0.2, 0.4, -2.0], "r²SCAN": [-0.1, 2.1, -1.1, 0.2, 0.3, -2.0]}, "relaxation_volume_Å3": {"HSE06": 0.6, "DD-r²SCAN": 0.8, "r²SCAN": 0.2}, "relaxation_volume_with_the_Fermi_level_at_the_conduction_band_Å3": {"HSE06": -5.6, "DD-r²SCAN": -5.3, "r²SCAN": -5.5}, "slopes_of_the_formation_energy": {"meV_per_%_of_biaxial_strain": {"(0 0 1)": {"HSE06": -38, "DD-r²SCAN": -42, "r²SCAN": -25}}, "meV_per_%_of_strain_under_uniaxial_stress": {"[1 0 0], [1 1 0]": {"HSE06": 1, "DD-r²SCAN": 1, "r²SCAN": 7}, "[0 1 0]": {"HSE06": -41, "DD-r²SCAN": -44, "r²SCAN": -38}}}}, {"charge": -2, "net_spin_μB": 4, "structure_in_HSE06": {"point_group_within_0.04_Å": "m", "in_words": "One Li has 4 N at 2.02 to 2.16 Å, and lies on a site of Ga, which in the perfect crystal has 4 neighbours at a mean 1.95 Å. One Mn has 4 N at 1.85 to 2.04 Å, and lies on a site of Ga, which in the perfect crystal has 4 neighbours at a mean 1.95 Å. The largest moments, in μB, are 3.72 on Mn.", "nearest_atoms_Å": ["Li -0.77 0.45 1.24", "Mn 0.77 -0.45 -1.24", "N 1.01 -0.58 0.58", "N -0.81 0.47 -2.02", "N -2.42 -0.53 0.59", "N -0.75 2.35 0.59", "N -0.74 0.43 3.29", "N 2.45 0.48 -1.95", "N 0.81 -2.36 -1.95"]}, "Bader_charges_and_volumes_in_HSE06": "Li +0.87 e and 3.0 Å³; Mn +1.54 e and 9.9 Å³", "elastic_dipole_eV": {"HSE06": [3.1, 4.1, 5.9, -1.3, 2.2, 0.9], "DD-r²SCAN": [3.5, 4.4, 6.2, -1.3, 2.2, 0.8], "r²SCAN": [1.6, 2.8, 5.8, -1.3, 2.2, 1.0]}, "relaxation_volume_Å3": {"HSE06": 3.5, "DD-r²SCAN": 3.6, "r²SCAN": 2.8}, "relaxation_volume_with_the_Fermi_level_at_the_conduction_band_Å3": {"HSE06": -8.9, "DD-r²SCAN": -8.4, "r²SCAN": -8.6}, "slopes_of_the_formation_energy": {"meV_per_%_of_biaxial_strain": {"(0 0 1)": {"HSE06": -44, "DD-r²SCAN": -49, "r²SCAN": -17}}, "meV_per_%_of_strain_under_uniaxial_stress": {"[1 0 0], [0 1 0]": {"HSE06": -8, "DD-r²SCAN": -10, "r²SCAN": 2}, "[1 1 0]": {"HSE06": -28, "DD-r²SCAN": -29, "r²SCAN": -21}}}}], "levels": [{"transition": "(0/-1)", "above_the_valence_band_eV": {"HSE06": 1.27, "DD-r²SCAN": 1.45, "r²SCAN": 1.23}, "growth_of_its_distance_from_the_valence_band_meV_per_GPa": {"HSE06": 10, "DD-r²SCAN": 10, "r²SCAN": 8}, "growth_of_its_distance_from_the_conduction_band_meV_per_GPa": {"HSE06": 28, "DD-r²SCAN": 27, "r²SCAN": 28}}, {"transition": "(-1/-2)", "above_the_valence_band_eV": {"HSE06": 1.85, "DD-r²SCAN": 2.03, "r²SCAN": 1.73}, "growth_of_its_distance_from_the_valence_band_meV_per_GPa": {"HSE06": 18, "DD-r²SCAN": 18, "r²SCAN": 16}, "growth_of_its_distance_from_the_conduction_band_meV_per_GPa": {"HSE06": 21, "DD-r²SCAN": 20, "r²SCAN": 20}}], "agreement_of_the_methods": "Each of the defect's volumes and slopes has 3 methods. Of the 14 that aren't close to zero, they differ on the sign of 1 (the uniaxial slope for the charge -2 on [1 0 0]), and their range is a median 19% of the largest size. They agree on the order of the charges' volumes.", "series_in_HSE06": {"hydrostatic_pressure": {"volume_change_%": [-1.5, 0.0, 1.5], "pressure_GPa": [3.09, 0.0, -2.88], "band_gap_eV": [3.341, 3.225, 3.11], "charge_0": {"change_in_formation_energy_meV": [-25, 0, 14], "mean_distance_from_Li_to_its_3_nearest_N_Å": [1.973, 1.99, 2.006], "mean_distance_from_Mn_to_its_4_nearest_N_Å": [1.796, 1.803, 1.811]}, "charge_-1": {"change_in_formation_energy_meV": [6, 0, -17], "mean_distance_from_Li_to_its_3_nearest_N_Å": [1.985, 2.002, 2.018], "mean_distance_from_Mn_to_its_2_nearest_N_Å": [1.806, 1.812, 1.819]}, "charge_-2": {"change_in_formation_energy_meV": [60, 0, -70], "mean_distance_from_Li_to_its_4_nearest_N_Å": [2.039, 2.06, 2.081], "mean_distance_from_Mn_to_its_4_nearest_N_Å": [1.968, 1.978, 1.989]}, "(0/-1)_above_the_valence_band_eV": [1.305, 1.273, 1.242], "(-1/-2)_above_the_valence_band_eV": [1.907, 1.853, 1.8]}, "biaxial_strain_on_(0 0 1)": {"strain_%": [-2.0, -1.0, 0.0, 1.0, 2.0], "stress_GPa": [-9.77, -4.71, 0.0, 4.37, 8.4], "volume_change_per_unit_strain": 1.52, "band_gap_eV": [3.321, 3.282, 3.225, 3.094, 2.944], "rise_of_the_valence_top_beyond_its_mean_slope_meV": [15, 4, 0, 62, 137], "charge_0": {"change_in_formation_energy_meV": [-62, -17, 0, -9, -43], "mean_distance_from_Li_to_its_3_nearest_N_Å": [1.959, 1.974, 1.99, 2.005, 2.021], "mean_distance_from_Mn_to_its_4_nearest_N_Å": [1.786, 1.795, 1.803, 1.812, 1.821]}, "charge_-1": {"change_in_formation_energy_meV": [13, 22, 0, -111, -257], "mean_distance_from_Li_to_its_3_nearest_N_Å": [1.971, 1.986, 2.002, 2.016, 2.031], "mean_distance_from_Mn_to_its_2_nearest_N_Å": [1.799, 1.806, 1.812, 1.819, 1.826]}, "charge_-2": {"change_in_formation_energy_meV": [-7, 20, 0, -184, -424], "mean_distance_from_Li_to_its_4_nearest_N_Å": [2.014, 2.037, 2.06, 2.083, 2.106], "mean_distance_from_Mn_to_its_4_nearest_N_Å": [1.955, 1.967, 1.978, 1.991, 2.003]}, "(0/-1)_above_the_valence_band_eV": [1.348, 1.313, 1.273, 1.171, 1.059], "(-1/-2)_above_the_valence_band_eV": [1.833, 1.851, 1.853, 1.781, 1.687]}, "uniaxial_stress_along_[1 0 0]_unless_another_is_named": {"strain_%": [-1.0, 0.0, 1.0], "stress_GPa": [-3.15, 0.0, 3.02], "volume_change_per_unit_strain": 0.52, "band_gap_eV": [3.206, 3.225, 3.166], "rise_of_the_valence_top_beyond_its_mean_slope_meV": [39, 0, 36], "charge_0": {"direction": ["[1 0 0]", null, "[1 1 0]"], "change_in_formation_energy_meV": [-11, 0, -6], "mean_distance_from_Li_to_its_3_nearest_N_Å": [1.981, 1.99, 1.993], "mean_distance_from_Mn_to_its_4_nearest_N_Å": [1.801, 1.803, 1.806]}, "charge_-1": {"direction": ["[1 0 0]", null, "[0 1 0]"], "change_in_formation_energy_meV": [-50, 0, -80], "mean_distance_from_Li_to_its_3_nearest_N_Å": [1.999, 2.002, 2.011], "mean_distance_from_Mn_to_its_2_nearest_N_Å": [1.812, 1.812, 1.814]}, "charge_-2": {"direction": ["[1 0 0]", null, "[1 1 0]"], "change_in_formation_energy_meV": [-75, 0, -103], "mean_distance_from_Li_to_its_4_nearest_N_Å": [2.052, 2.06, 2.068], "mean_distance_from_Mn_to_its_4_nearest_N_Å": [1.974, 1.978, 1.982]}, "(0/-1)_above_the_valence_band_eV": [1.235, 1.273, 1.199], "(-1/-2)_above_the_valence_band_eV": [1.828, 1.853, 1.83]}}, "run_times": ["HSE06 relaxation and search for lower states of the perfect supercell, in the DFT code (300 atoms): 44 s on one H100.", "HSE06 relaxation and search for lower states, in the DFT code, 3 runs (300 atoms): 53 to 64 s each on one H100.", "HSE06 relaxations and searches for lower states under strain of the perfect supercell, in the DFT code, 5 runs (300 atoms): 83 to 145 s each on one H200.", "HSE06 relaxations and searches for lower states under strain, in the DFT code, 3 runs (300 atoms): 357 to 438 s each on one H100.", "DD-r²SCAN relaxation and search for lower states of the perfect supercell, in the DFT code (300 atoms): 58 s on one H200.", "DD-r²SCAN relaxation and search for lower states, in the DFT code, 3 runs (300 atoms): 74 to 90 s each on one H100.", "r²SCAN relaxation and search for lower states of the perfect supercell, in the DFT code (300 atoms): 103 s on 32 vCPUs (AMD EPYC).", "r²SCAN relaxation and search for lower states, in the DFT code, 3 runs (300 atoms): 224 to 282 s each on 32 vCPUs (AMD EPYC 9755)."]}